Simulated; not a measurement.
{"subject": "Diffusion of B along the coincidence interface of Rh(111) with N-terminated TiN(111)", "series": ["Solutes and the host's own atoms diffusing along the coincidence interface of Rh(111) with N-terminated TiN(111), in which the moving element changes", "Diffusion of B along interfaces of Rh (fcc), in which the liner or cap changes"], "method": "Plane-wave PAW r²SCAN, at a cutoff of 510 eV, with no spin–orbit coupling, zero-point energy, tunnelling or entropy. The periodic cell has 187 sites and one defect, 10.7 Å from its images. Its size is fixed, as are the atoms at its second interface, 12.7 Å away through the Rh and 9.0 Å on the other side. The perfect crystal's cell has 108 sites, and meshes that are about as dense. A learned potential proposed the defect's forms and the hops between them, some of several atoms at once, from 4.5 Å into the Rh, where heights are negative, to 1.0 Å beyond the interface. The guest wasn't tried on the sites of the TiN or inside that, where it may lie lower. An optimiser of ours then relaxed on r²SCAN's forces the forms that might be lowest, and the forms and saddles of the lowest routes, aiming at 0.03 eV/Å, on 4 k-points and with a Gaussian smearing of 0.25 eV. Those runs had no spin. Hops in which atoms pass from site to site in a ring round the cell were left out. Each relaxed hop was traced from end to end, in steps that move no atom by more than about 1 Å, so a short one may have no points but its ends and its top. No frequencies were calculated. Each energy is a single point on 25 k-points, with a search for lower electronic states, extrapolated from a smearing of 0.15 eV. There the program solves a few k-points and interpolates to the rest, and the search's trials take a coarser mesh. The other methods are such single points on r²SCAN's deciding structures, on 25 k-points, scaled to their own volume of Rh: PBEsol (480 eV, lengths × 0.9943) and RPBE (480 eV, lengths × 1.0142). Lengths, charges and moments are r²SCAN's. A route is a chain of hops that carries B on without end, at least partly along the named direction, and its migration barrier is its highest point over that defect's lowest form. Each activation energy counts from the lowest state in its own cell, so where the interface binds the mover it can have a higher one than the crystal and still carry more. An activation energy adds the cost of forming that defect from the lowest state of B in the same cell, with the host's atoms taken from or given to the perfect crystal. B was made to travel only as an interstitial.", "known_errors": "In random cases without a gap, a second search, twice as hard and on another potential, changed the easiest direction's value by 0.03 eV on average (2% of the mean value), and by over 0.1 eV in 4 of 32, and the other direction's by 0.02 eV on average (1% of the mean value), and by over 0.1 eV in 3 of 32. In tests, mostly of metals' grain boundaries, a new search in a cell of about twice the area changed the easiest direction's value by 0.15 eV on average (8% of the mean value), and by over 0.1 eV in 7 of 12, and the other direction's by 0.13 eV on average (6% of the mean value), and by over 0.1 eV in 3 of 11. One ordered boundary or interface at 0 K isn't a real one, which is more disordered and has many routes.", "lab_check": "This sort missed its lab check, of activation energies along wires' interfaces. Differences between liners or caps were off by 0.39 eV, or 128% of their measured size. Real liners and caps are often amorphous, and ours are crystals.", "clean_interface": {"method": "r²SCAN", "surface_cells_of_wire_and_partner": [16, 13], "angle_between_their_shortest_lattice_vectors_deg": 13.9, "wire_strain_percent": 0, "partner_principal_strains_percent": [-0.4, -0.4], "wire_thickness_A": 12.7, "partner_thickness_A": 8.9, "wire_atoms_in_a_full_layer": 16, "wire_atoms_added_at_the_interface": 0, "wires_outer_layers": [{"atoms": 16, "spacing_from_the_partners_first_layer_A": 1.83}], "pairs_across_the_interface": {"Rh-N": {"shortest_A": 1.98, "within_2.56_A": {"pairs_per_nm2": 19.0, "mean_A": 2.12}}, "Rh-Ti": {"shortest_A": 2.86, "within_3.62_A": {"pairs_per_nm2": 33.0, "mean_A": 3.22}}}, "work_of_separation_J_m2": 2.13, "work_of_parting_one_layer_within_the_wire_J_m2": 4.41, "found_by": "learned potentials' searches over translations and the number of the wire's atoms, with the lowest forms relaxed in r²SCAN. The orientation and termination were chosen, and the interface was kept sharp."}, "in_the_perfect_crystal": [{"defect": "B on a site", "searched": {"PET-MAD": {"starts": 5, "forms": 1}, "r²SCAN": {"forms": 1}}, "forms": [{"form": "A", "B": {"neighbours_A": {"Rh": [2.03, 2.03, 2.03, 2.03]}, "next_atom_beyond_those_A": 2.49, "Voronoi_volume_A3": 12.1, "from_the_nearest_Rh_site_A": 1.3, "Bader_charge_e": 0.33}, "over_the_lowest_form_eV": {"r²SCAN": 0.0}}], "lowest_form_over_the_lowest_state_of_B_here_eV": {"r²SCAN": 1.23, "PBEsol": 1.35, "RPBE": 1.25}}, {"defect": "B as an interstitial", "searched": {"PET-MAD": {"starts": 23, "forms": 2, "paths": 8}, "r²SCAN": {"forms": 2, "paths": 1, "further_tops_looked_at": 4}}, "forms": [{"form": "A", "B": {"neighbours_A": {"Rh": [2.03, 2.03, 2.03, 2.03, 2.03, 2.03]}, "next_atom_beyond_those_A": 3.32, "Voronoi_volume_A3": 8.3, "Bader_charge_e": 0.31}, "over_the_lowest_form_eV": {"r²SCAN": 0.0}}], "lowest_form_over_the_lowest_state_of_B_here_eV": {"r²SCAN": 0.0, "PBEsol": 0.0, "RPBE": 0.0}, "main_hops": [{"hop": 1, "between_forms": ["A", "A"], "atoms_that_move_A": [["B", 2.69]], "B_at_the_top": {"neighbours_A": {"Rh": [1.88, 1.88, 1.88, 1.98]}, "next_atom_beyond_those_A": 2.97, "Voronoi_volume_A3": 10.0, "Bader_charge_e": 0.87}, "top_over_its_two_ends_eV": {"r²SCAN": [2.17, 2.17]}, "top_over_the_lowest_form_eV": {"r²SCAN": 2.17}}], "lowest_route_in_any_direction": {"hops_in_a_repeat": 1, "repeat_A": 2.69, "highest_hop": 1, "migration_barrier_eV": {"r²SCAN": 2.17, "PBEsol": 2.31, "RPBE": 2.04}}}], "at_the_interface": [{"defect": "B on a site", "searched": {"PET-MAD": {"starts": 28, "forms": 14}, "r²SCAN": {"forms": 1}}, "forms": [{"form": "A", "B": {"height_A": -1.59, "neighbours_A": {"Rh": [2.1, 2.15, 2.19, 2.23, 2.26]}, "next_atom_beyond_those_A": 2.77, "Voronoi_volume_A3": 11.6, "from_the_nearest_Rh_site_A": 0.74, "Bader_charge_e": 0.25}, "over_the_lowest_form_eV": {"r²SCAN": 0.0}}], "lowest_form_over_the_lowest_state_of_B_here_eV": {"r²SCAN": 0.28, "PBEsol": 0.66, "RPBE": 0.31}}, {"defect": "B as an interstitial", "searched": {"PET-MAD": {"starts": 169, "forms": 35, "paths": 531}, "r²SCAN": {"forms": 11, "paths": 7, "further_tops_looked_at": 8}}, "forms": [{"form": "A", "B": {"height_A": -1.98, "neighbours_A": {"Rh": [2.03, 2.03, 2.03, 2.03, 2.03, 2.03]}, "next_atom_beyond_those_A": 3.32, "Voronoi_volume_A3": 8.4, "Bader_charge_e": 0.33}, "over_the_lowest_form_eV": {"r²SCAN": 0.0}}, {"form": "B", "B": {"height_A": -2.0, "neighbours_A": {"Rh": [2.0, 2.01, 2.02, 2.03, 2.04, 2.05]}, "next_atom_beyond_those_A": 3.16, "Voronoi_volume_A3": 8.3, "Bader_charge_e": 0.32}, "over_the_lowest_form_eV": {"r²SCAN": 0.06}}, {"form": "C", "B": {"height_A": 0.59, "neighbours_A": {"N": [1.52, 1.54, 1.56]}, "next_atom_beyond_those_A": 2.12, "Voronoi_volume_A3": 6.5, "Bader_charge_e": 1.86}, "over_the_lowest_form_eV": {"r²SCAN": 0.57}}, {"form": "D", "B": {"height_A": 0.39, "neighbours_A": {"N": [1.48, 1.48]}, "next_atom_beyond_those_A": 2.1, "Voronoi_volume_A3": 7.1, "Bader_charge_e": 1.55}, "over_the_lowest_form_eV": {"r²SCAN": 0.65}}, {"form": "E", "B": {"height_A": 0.21, "neighbours_A": {"N": [1.49, 1.53]}, "next_atom_beyond_those_A": 2.02, "Voronoi_volume_A3": 7.1, "Bader_charge_e": 1.49}, "over_the_lowest_form_eV": {"r²SCAN": 0.66}}, {"form": "F", "B": {"height_A": 0.25, "neighbours_A": {"N": [1.51, 1.51]}, "next_atom_beyond_those_A": 2.05, "Voronoi_volume_A3": 7.1, "Bader_charge_e": 1.45}, "over_the_lowest_form_eV": {"r²SCAN": 0.71}}, {"form": "G", "B": {"height_A": -0.03, "neighbours_A": {"N": [1.36]}, "next_atom_beyond_those_A": 1.95, "Voronoi_volume_A3": 8.6, "Bader_charge_e": 1.21}, "over_the_lowest_form_eV": {"r²SCAN": 0.79}}], "lowest_form_over_the_lowest_state_of_B_here_eV": {"r²SCAN": 0.0, "PBEsol": 0.0, "RPBE": 0.0}, "main_hops": [{"hop": 1, "between_forms": ["C", "F"], "atoms_that_move_A": [["B", 2.02]], "B_at_the_top": {"height_A": 0.3, "neighbours_A": {"N": [1.44, 1.54]}, "next_atom_beyond_those_A": 1.94, "Voronoi_volume_A3": 7.2, "Bader_charge_e": 1.56}, "top_over_its_two_ends_eV": {"r²SCAN": [0.62, 0.48]}, "top_over_the_lowest_form_eV": {"r²SCAN": 1.19}}, {"hop": 2, "between_forms": ["F", "D"], "atoms_that_move_A": [["B", 1.61]], "B_at_the_top": {"height_A": 0.31, "neighbours_A": {"N": [1.48, 1.52]}, "next_atom_beyond_those_A": 2.0, "Voronoi_volume_A3": 7.1, "Bader_charge_e": 1.52}, "top_over_its_two_ends_eV": {"r²SCAN": [0.5, 0.56]}, "top_over_the_lowest_form_eV": {"r²SCAN": 1.21}}, {"hop": 3, "between_forms": ["E", "G"], "atoms_that_move_A": [["B", 1.26]], "B_at_the_top": {"height_A": 0.06, "neighbours_A": {"N": [1.41]}, "next_atom_beyond_those_A": 1.94, "Voronoi_volume_A3": 7.8, "Bader_charge_e": 1.28}, "top_over_its_two_ends_eV": {"r²SCAN": [0.58, 0.44]}, "top_over_the_lowest_form_eV": {"r²SCAN": 1.23}}, {"hop": 4, "between_forms": ["C", "E"], "atoms_that_move_A": [["B", 2.2]], "B_at_the_top": {"height_A": -0.06, "neighbours_A": {"N": [1.36]}, "next_atom_beyond_those_A": 1.89, "Voronoi_volume_A3": 8.7, "Bader_charge_e": 1.3}, "top_over_its_two_ends_eV": {"r²SCAN": [0.67, 0.59]}, "top_over_the_lowest_form_eV": {"r²SCAN": 1.24}}], "lowest_route_along_[-101]": {"hops_in_a_repeat": 8, "repeat_A": {"[-101]": 5.38, "[1-21]": 9.31}, "highest_hop": 4, "migration_barrier_eV": {"r²SCAN": 1.24, "PBEsol": 1.48, "RPBE": 1.12}}, "lowest_route_along_[1-21]": {"hops_in_a_repeat": 8, "repeat_A": {"[-101]": 5.38, "[1-21]": 9.31}, "highest_hop": 4, "migration_barrier_eV": {"r²SCAN": 1.24, "PBEsol": 1.48, "RPBE": 1.12}}}], "result": {"in the perfect crystal": {"carried_in_r²SCAN_by": "B as an interstitial", "activation_energy_eV": {"r²SCAN": 2.17, "PBEsol": 2.31, "RPBE": 2.04}}, "along [-101]": {"carried_in_r²SCAN_by": "B as an interstitial", "activation_energy_eV": {"r²SCAN": 1.24, "PBEsol": 1.48, "RPBE": 1.12}}, "along [1-21]": {"carried_in_r²SCAN_by": "B as an interstitial", "activation_energy_eV": {"r²SCAN": 1.24, "PBEsol": 1.48, "RPBE": 1.12}}, "segregation_energy_eV_negative_if_bound": {"r²SCAN": -0.16, "PBEsol": -0.22, "RPBE": -0.17}, "easiest_top_over_the_lowest_state_in_the_perfect_crystal_eV": {"r²SCAN": 1.09, "PBEsol": 1.26, "RPBE": 0.95}, "easiest_direction_less_the_perfect_crystal_eV": {"r²SCAN": -0.92, "PBEsol": -0.83, "RPBE": -0.92}, "agreement": "The methods agree on the sign. In r²SCAN, PBEsol and RPBE the activation energy is lower along the interface. They span 0.09 eV, or 10% of the largest.", "with_the_segregation_energy_counted": {"about": "That difference plus the segregation energy is the change in the activation energy of the flux of B, while it's dilute and in equilibrium with the perfect crystal. A strongly bound one soon fills its sites, and then gains less.", "easiest_direction_less_the_perfect_crystal_eV": {"r²SCAN": -1.08, "PBEsol": -1.05, "RPBE": -1.1}, "agreement": "The methods agree on the sign. In r²SCAN, PBEsol and RPBE that flux has a lower activation energy along the interface. They span 0.05 eV, or 5% of the largest."}, "log10_rates": {"about": "The common logarithm of (kT/h) exp(−E/kT), per second, with that activation energy as E. The prefactor is assumed, and entropies and correlation are left out, so it may be off by a few powers of ten.", "at_100_C": {"easiest direction": {"r²SCAN": -3.9, "PBEsol": -7.1, "RPBE": -2.2, "spread": 4.9}, "perfect crystal": {"r²SCAN": -16.4, "PBEsol": -18.3, "RPBE": -14.7, "spread": 3.6}}, "at_400_C": {"easiest direction": {"r²SCAN": 3.9, "PBEsol": 2.1, "RPBE": 4.8, "spread": 2.7}, "perfect crystal": {"r²SCAN": -3.1, "PBEsol": -4.1, "RPBE": -2.1, "spread": 2.0}}}}, "structures": {"of": "B as an interstitial, at the interface, relaxed in r²SCAN", "cell_A": [[10.7495, 0.0, 0.0], [-5.3747, 9.3093, 0.0], [-5.3747, 3.1031, 21.6533]], "interface_at_z_A": 10.83, "symbols": "Rh Rh Rh Rh Rh Rh Rh Rh Rh Rh Rh Rh Rh Rh Rh Rh Ti Ti Ti Ti Ti Ti Ti Ti Ti Ti Ti Ti Ti N N N N N N N N N N N N N Rh Rh Rh Rh Rh Rh Rh Rh Rh Rh Rh Rh Rh Rh Rh Rh Rh Rh Rh Rh Rh Rh Rh Rh Rh Rh Rh Rh Rh Rh Rh Rh Rh Rh Rh Rh Rh Rh Rh Rh Rh Rh Rh Rh Rh Rh Rh Rh Rh Rh Rh Rh Rh Rh Rh Rh Rh Rh Rh Rh Rh Rh Rh Rh Rh Rh Rh Rh Rh Rh Rh Rh Rh Rh Rh Rh Rh Rh Rh Rh N N N N N N N N N N N N N Ti Ti Ti Ti Ti Ti Ti Ti Ti Ti Ti Ti Ti N N N N N N N N N N N N N Ti Ti Ti Ti Ti Ti Ti Ti Ti Ti Ti Ti Ti N N N N N N N N N N N N N B", "lowest_form_A": [[-5.03, 3.46, 20.6], [-6.44, 5.83, 20.63], [-7.84, 8.12, 20.63], [-9.17, 10.39, 20.6], [-2.36, 3.34, 20.6], [-3.79, 5.76, 20.55], [-5.13, 8.16, 20.62], [-6.36, 10.42, 20.55], [0.4, 3.37, 20.63], [-1.06, 5.63, 20.63], [-2.45, 7.96, 20.62], [-3.61, 10.38, 20.62], [3.08, 3.44, 20.63], [1.65, 5.73, 20.65], [0.23, 7.99, 20.63], [-1.03, 10.32, 20.55], [-1.63, 6.72, 17.83], [-3.73, 8.83, 17.93], [-4.52, 5.94, 17.79], [-5.84, 10.97, 17.79], [-6.61, 8.07, 17.83], [3.3, 5.22, 17.79], [-2.48, 3.81, 17.78], [-8.7, 10.27, 17.78], [1.26, 7.42, 17.79], [0.38, 4.55, 17.79], [5.37, 3.11, 17.78], [-0.82, 9.6, 17.79], [-2.95, 11.71, 17.83], [-3.28, 7.12, 18.84], [-5.44, 9.3, 18.84], [-6.2, 6.38, 18.72], [-7.46, 11.47, 18.85], [2.49, 8.59, 18.72], [1.65, 5.73, 18.67], [-4.15, 4.29, 18.85], [0.42, 10.74, 18.85], [-0.37, 7.92, 18.72], [-1.25, 5.03, 18.72], [3.7, 3.57, 18.72], [-2.47, 10.08, 18.84], [0.76, 2.89, 18.72], [-3.73, 8.83, 1.15], [0.29, 1.86, 1.13], [-1.07, 4.21, 1.15], [-2.4, 6.53, 1.13], [-1.03, 8.84, 1.13], [2.97, 1.83, 1.13], [1.61, 4.16, 1.13], [0.31, 6.54, 1.13], [1.69, 8.84, 1.15], [5.68, 1.84, 1.15], [4.32, 4.14, 1.15], [3.02, 6.48, 1.13], [4.36, 8.83, 1.13], [8.37, 1.86, 1.15], [7.01, 4.18, 1.15], [5.68, 6.49, 1.13], [-2.39, 8.06, 3.32], [1.64, 1.07, 3.32], [0.31, 3.4, 3.32], [-1.04, 5.74, 3.33], [0.3, 8.05, 3.32], [4.33, 1.08, 3.32], [2.98, 3.4, 3.33], [1.65, 5.73, 3.33], [2.99, 8.05, 3.33], [7.02, 1.07, 3.33], [5.67, 3.4, 3.33], [4.33, 5.73, 3.32], [-5.07, 8.06, 3.32], [-1.04, 1.07, 3.32], [-2.38, 3.41, 3.33], [-3.73, 5.74, 3.32], [-1.04, 7.29, 5.52], [-2.39, 9.61, 5.52], [1.64, 2.62, 5.52], [0.3, 4.95, 5.51], [1.64, 7.28, 5.51], [0.3, 9.61, 5.51], [4.33, 2.63, 5.51], [2.99, 4.96, 5.51], [4.34, 7.28, 5.52], [2.98, 9.6, 5.52], [7.02, 2.63, 5.51], [5.67, 4.95, 5.51], [-3.73, 7.28, 5.52], [-5.07, 9.61, 5.52], [-1.04, 2.63, 5.51], [-2.38, 4.95, 5.51], [0.3, 6.5, 7.7], [-1.07, 8.82, 7.72], [2.97, 1.87, 7.71], [1.65, 4.18, 7.7], [2.98, 6.51, 7.7], [1.61, 8.81, 7.71], [5.57, 1.82, 7.67], [4.33, 4.22, 7.71], [5.68, 6.54, 7.72], [4.33, 8.81, 7.71], [8.45, 1.78, 7.67], [-3.71, 4.29, 7.67], [-2.36, 6.51, 7.71], [-3.73, 8.83, 7.69], [0.32, 1.83, 7.72], [-1.01, 4.16, 7.71], [1.64, 5.73, 9.86], [0.21, 8.01, 9.89], [-1.11, 10.42, 9.95], [3.04, 3.46, 9.89], [4.34, 5.84, 9.89], [2.91, 8.07, 9.89], [1.52, 10.32, 10.07], [5.68, 3.55, 10.06], [-3.67, 5.77, 9.95], [-5.09, 8.11, 9.91], [-6.41, 10.31, 9.95], [-2.26, 3.33, 10.07], [-1.02, 5.65, 9.89], [-2.42, 8.02, 9.91], [-3.68, 10.38, 9.91], [0.39, 3.35, 9.88], [-2.02, 2.16, 11.75], [-4.18, 4.34, 11.74], [0.39, 10.7, 11.75], [4.54, 6.42, 11.8], [3.67, 3.55, 11.8], [-2.5, 10.03, 11.66], [2.52, 8.58, 11.8], [1.65, 5.73, 11.84], [0.79, 2.88, 11.8], [-5.38, 9.3, 11.66], [-0.4, 7.9, 11.8], [-1.26, 5.07, 11.8], [-3.31, 7.17, 11.66], [-0.84, 3.4, 12.73], [-2.94, 5.53, 12.74], [7.02, 2.63, 12.65], [-4.97, 7.65, 12.74], [4.91, 4.74, 12.73], [4.11, 1.86, 12.74], [-6.98, 9.8, 12.74], [2.91, 6.92, 12.72], [2.04, 4.05, 12.72], [-4.13, 10.51, 12.73], [0.87, 9.05, 12.73], [-0.01, 6.24, 12.72], [-2.08, 8.35, 12.74], [-2.5, 3.82, 14.04], [-4.55, 5.98, 14.06], [5.37, 3.1, 14.04], [-6.61, 8.12, 14.07], [3.3, 5.25, 14.09], [2.47, 2.38, 14.07], [2.06, 10.27, 14.05], [1.24, 7.4, 14.09], [0.4, 4.54, 14.09], [-5.79, 10.97, 14.07], [-0.85, 9.55, 14.06], [-1.67, 6.7, 14.07], [-3.73, 8.83, 14.06], [-1.27, 5.03, 15.27], [-3.31, 7.18, 15.29], [-4.14, 4.29, 15.25], [-5.37, 9.3, 15.29], [-6.18, 6.44, 15.27], [3.72, 3.55, 15.27], [-7.46, 11.47, 15.25], [2.5, 8.61, 15.27], [1.65, 5.73, 15.26], [0.8, 2.85, 15.27], [0.42, 10.75, 15.25], [-0.43, 7.9, 15.27], [-2.5, 10.02, 15.29], [-2.91, 5.49, 16.47], [-4.96, 7.64, 16.5], [4.96, 4.77, 16.46], [-7.04, 9.8, 16.47], [2.89, 6.92, 16.44], [2.06, 4.06, 16.44], [-3.73, 2.63, 16.47], [0.82, 9.08, 16.46], [-0.01, 6.21, 16.44], [-0.84, 3.34, 16.46], [-1.24, 11.22, 16.47], [-2.08, 8.36, 16.5], [-4.14, 10.49, 16.5], [7.02, 2.63, 8.84]], "top_of_the_easiest_route_A": [[-5.03, 3.46, 20.6], [-6.44, 5.83, 20.63], [-7.84, 8.12, 20.63], [-9.17, 10.39, 20.6], [-2.36, 3.34, 20.6], [-3.79, 5.76, 20.55], [-5.13, 8.16, 20.62], [-6.36, 10.42, 20.55], [0.4, 3.37, 20.63], [-1.06, 5.63, 20.63], [-2.45, 7.96, 20.62], [-3.61, 10.38, 20.62], [3.08, 3.44, 20.63], [1.65, 5.73, 20.65], [0.23, 7.99, 20.63], [-1.03, 10.32, 20.55], [-1.63, 6.72, 17.83], [-3.73, 8.83, 17.93], [-4.52, 5.94, 17.79], [-5.84, 10.97, 17.79], [-6.61, 8.07, 17.83], [3.3, 5.22, 17.79], [-2.48, 3.81, 17.78], [-8.7, 10.27, 17.78], [1.26, 7.42, 17.79], [0.38, 4.55, 17.79], [5.37, 3.11, 17.78], [-0.82, 9.6, 17.79], [-2.95, 11.71, 17.83], [-3.28, 7.12, 18.84], [-5.44, 9.3, 18.84], [-6.2, 6.38, 18.72], [-7.46, 11.47, 18.85], [2.49, 8.59, 18.72], [1.65, 5.73, 18.67], [-4.15, 4.29, 18.85], [0.42, 10.74, 18.85], [-0.37, 7.92, 18.72], [-1.25, 5.03, 18.72], [3.7, 3.57, 18.72], [-2.47, 10.08, 18.84], [0.76, 2.89, 18.72], [-3.75, 8.82, 1.14], [0.27, 1.84, 1.13], [-1.09, 4.2, 1.14], [-2.42, 6.52, 1.12], [-1.05, 8.82, 1.11], [2.95, 1.81, 1.12], [1.59, 4.15, 1.12], [0.28, 6.53, 1.12], [1.67, 8.82, 1.14], [5.66, 1.83, 1.14], [4.3, 4.13, 1.14], [3.0, 6.47, 1.12], [4.34, 8.82, 1.13], [8.35, 1.84, 1.15], [7.0, 4.16, 1.15], [5.66, 6.48, 1.13], [-2.42, 8.03, 3.3], [1.61, 1.05, 3.31], [0.27, 3.38, 3.32], [-1.07, 5.71, 3.32], [0.26, 8.03, 3.3], [4.3, 1.04, 3.3], [2.95, 3.37, 3.31], [1.6, 5.71, 3.31], [2.95, 8.03, 3.32], [6.99, 1.05, 3.33], [5.64, 3.38, 3.32], [4.29, 5.71, 3.3], [-5.11, 8.04, 3.31], [-1.08, 1.05, 3.32], [-2.41, 3.38, 3.33], [-3.76, 5.71, 3.32], [-1.09, 7.25, 5.5], [-2.42, 9.57, 5.49], [1.59, 2.58, 5.51], [0.25, 4.91, 5.51], [1.58, 7.25, 5.48], [0.26, 9.57, 5.5], [4.29, 2.56, 5.47], [2.94, 4.91, 5.47], [4.28, 7.26, 5.49], [2.94, 9.59, 5.52], [6.98, 2.59, 5.51], [5.64, 4.93, 5.47], [-3.78, 7.25, 5.5], [-5.12, 9.58, 5.52], [-1.09, 2.59, 5.51], [-2.44, 4.92, 5.51], [0.22, 6.46, 7.68], [-1.13, 8.77, 7.7], [2.92, 1.81, 7.68], [1.59, 4.13, 7.68], [2.89, 6.49, 7.6], [1.55, 8.78, 7.69], [5.59, 1.79, 7.69], [4.3, 4.09, 7.54], [5.62, 6.49, 7.67], [4.25, 8.8, 7.68], [8.29, 1.78, 7.71], [-3.76, 4.15, 7.7], [-2.45, 6.45, 7.71], [-3.76, 8.79, 7.65], [0.26, 1.79, 7.72], [-1.09, 4.11, 7.7], [1.53, 5.68, 9.86], [0.15, 7.97, 9.88], [-1.13, 10.36, 9.89], [2.96, 3.35, 9.9], [4.09, 5.55, 9.58], [2.88, 8.01, 9.9], [1.44, 10.32, 9.91], [5.61, 3.39, 9.78], [-3.83, 5.62, 9.97], [-5.13, 8.28, 9.83], [-6.6, 10.38, 9.96], [-2.48, 3.29, 9.88], [-1.13, 5.6, 9.88], [-2.52, 7.93, 9.93], [-3.7, 10.38, 9.94], [0.28, 3.31, 9.89], [-2.0, 2.17, 11.66], [-4.18, 4.39, 11.7], [0.44, 10.72, 11.7], [4.59, 6.44, 12.05], [3.72, 3.6, 11.78], [-2.47, 10.06, 11.67], [2.57, 8.57, 11.81], [1.69, 5.77, 11.84], [0.81, 2.89, 11.79], [-5.34, 9.33, 11.72], [-0.37, 7.92, 11.8], [-1.24, 5.1, 11.81], [-3.27, 7.22, 11.75], [-0.82, 3.41, 12.7], [-2.92, 5.55, 12.73], [7.06, 2.66, 12.6], [-4.88, 7.75, 12.84], [4.95, 4.68, 12.83], [4.16, 1.88, 12.7], [-6.97, 9.83, 12.75], [2.87, 6.96, 12.84], [2.07, 4.07, 12.71], [-4.1, 10.55, 12.76], [0.9, 9.09, 12.69], [0.01, 6.25, 12.73], [-2.02, 8.39, 12.74], [-2.48, 3.83, 14.03], [-4.51, 6.0, 14.11], [5.4, 3.1, 14.04], [-6.59, 8.16, 14.12], [3.32, 5.25, 14.12], [2.49, 2.4, 14.07], [2.09, 10.29, 14.03], [1.25, 7.42, 14.1], [0.42, 4.55, 14.08], [-5.77, 11.0, 14.06], [-0.82, 9.57, 14.06], [-1.64, 6.71, 14.08], [-3.69, 8.87, 14.09], [-1.25, 5.04, 15.26], [-3.28, 7.19, 15.31], [-4.11, 4.3, 15.26], [-5.36, 9.32, 15.31], [-6.16, 6.45, 15.3], [3.72, 3.56, 15.28], [-7.44, 11.49, 15.24], [2.51, 8.64, 15.28], [1.66, 5.72, 15.27], [0.81, 2.86, 15.26], [0.43, 10.78, 15.23], [-0.39, 7.92, 15.27], [-2.49, 10.03, 15.3], [-2.89, 5.49, 16.48], [-4.95, 7.66, 16.51], [4.97, 4.77, 16.46], [-7.03, 9.81, 16.48], [2.9, 6.94, 16.44], [2.06, 4.06, 16.44], [-3.72, 2.63, 16.47], [0.83, 9.09, 16.46], [-0.0, 6.22, 16.44], [-0.84, 3.35, 16.46], [-1.23, 11.22, 16.48], [-2.06, 8.37, 16.5], [-4.13, 10.51, 16.51], [-0.51, -2.51, 10.76]]}, "run_times": ["search for forms and paths on the learned potential PET-MAD, 13 runs (108 to 188 atoms): 2 to 482 s each on 8 vCPUs (AMD EPYC, Intel Xeon).", "search for forms and paths on the learned potential PET-MAD (188 atoms): 5,453 s on 16 vCPUs (AMD EPYC).", "force constants on the learned potential PET-MAD, from which DFT's optimiser starts, 7 runs (187 to 188 atoms): 64 to 366 s each on 8 vCPUs (AMD EPYC, Intel Xeon).", "r²SCAN relaxations of forms, paths and saddles in the DFT code, 9 runs (187 to 188 atoms): 21 to 120 s each on one H100.", "r²SCAN single point, with a search for lower electronic states, in the DFT code, 16 runs (108 to 188 atoms): 37 to 121 s each on one H100.", "PBEsol stresses of the perfect crystal, for its lattice, in the DFT code (1 atoms): 6 s on 16 vCPUs (AMD EPYC).", "PBEsol single point, with a search for lower electronic states, in the DFT code, 7 runs (108 to 188 atoms): 23 to 78 s each on one H100.", "RPBE stresses of the perfect crystal, for its lattice, in the DFT code (1 atoms): 5 s on 16 vCPUs (AMD EPYC).", "RPBE single point, with a search for lower electronic states, in the DFT code, 7 runs (108 to 188 atoms): 23 to 76 s each on one H100.", "r²SCAN single point, with a search for lower electronic states, in the DFT code (187 atoms): 118 s on one H200.", "PBEsol single point, with a search for lower electronic states, in the DFT code, 2 runs (108 to 187 atoms): 21 to 64 s each on one H200.", "RPBE single point, with a search for lower electronic states, in the DFT code, 2 runs (108 to 187 atoms): 22 to 79 s each on one H200.", "r²SCAN relaxations of forms, paths and saddles in the DFT code, 5 runs (108 to 109 atoms): 306 to 1,231 s each on 8 vCPUs (AMD EPYC, Intel Xeon)."]}